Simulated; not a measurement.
{"reaction": "HfCl4 + SiH3OSiOSiH3 → Hf(SiCl(OSiH3)2)Cl3", "site": "SiH3OSiOSiH3 stands for a twofold Si, which is a silylene. The surface is silica.", "what": "Insertion. It breaks Hf–Cl, and makes Hf–Si and Si–Cl.", "about": "In area-selective deposition, unwanted growth often starts at a few sites or flaws of the surface that should stay bare. This is one first reaction at such a site, of a precursor, a fragment of one, an inhibitor, a co-reactant or a by-product. The second reactant is a small molecule that stands for one site of a surface, and its other groups only cap the bonds that would go on into the solid. It's free in the gas, so it lacks the solid's stiffness, crowding and neighbouring sites, and a cap that bends round and binds can set a value or a trend. Each molecule is taken as a monomer, though some dimerise, as many of Al's do. The entropies and rates are those of two free molecules, so they don't give a chance of sticking to a surface. The reaction was listed by rule, so the same pair may react faster in another way, and its molecules may never have been made. A complex may be held by a cap, and needn't be the lowest. Formulas show which atoms were joined at the start, and no multiple bonds.", "method": {"program": "PySCF 2.15.1, in Gaussian basis sets with density fitting. Elements beyond Kr have scalar-relativistic core potentials, and lighter ones no relativity.", "search": "The learned potential OrbMol-v2 searched each molecule's shapes, conformers and spins. It sought the path from random guesses with the bonds half made, and by drawing the free molecules together, and followed each saddle down on both sides. Isomers of one complex are taken to interconvert freely.", "structures": "The lowest few forms of each molecule and the lowest path's saddles were relaxed in ωB97X-D3(BJ), in def2-TZVP with def2-SVP on C and H. So were that path's intermediates, and the reactants' complex and the deepest one where the potential binds them by over 34 kJ/mol, in one whole spin. That functional also gave the harmonic vibrations (by finite differences), the dipoles, the Mayer bond orders and the Hirshfeld charges, whose free atoms are spherical, spin-restricted Hartree–Fock ones.", "energies": "Single points on those structures in def2-TZVPD, with no counterpoise correction. ωB97M-V is the main method, and each molecule has the spin that is lowest in it. Open shells are unrestricted, and so is a singlet saddle, pair's complex or molecule with a partly filled d shell, where ωB97X-D3(BJ) finds that lower. Those states were tested for stability only in that functional, from which the others start. The d⁰ molecules of Cr, Ru and Os were tested too, unless a doubt says otherwise, but are taken as open shells only where all four functionals prefer that by 8 kJ/mol or more, since exact exchange favours it. Other singlet molecules are restricted and untested. r²SCAN has no exact exchange, and usually puts barriers too low. Spin–orbit coupling is left out, but for the levels of free O, OH and halogen atoms, which are from separate first-order PBE0 runs in our DFT code.", "CCSD(T)": "On restricted Hartree–Fock orbitals with a frozen core, in def2-TZVPP, plus MP2's change on going to def2-QZVPP. It isn't extrapolated to a complete basis. Transition metals' outer s and p shells, and the d shells of Ga to Br and In to I, are correlated in these valence bases with no counterpoise correction, which overbinds their saddles and complexes (by up to 26 kJ/mol, or 39%, in a few tests in MP2).", "thermal_terms": "Ideal gases at 1 bar, of rigid rotors with unscaled harmonic vibrations, each in one conformer. The entropy of modes under about 100 cm⁻¹ is damped by Grimme's formula. All the methods share these terms.", "rates": "Transition-state theory from the free reactants over each saddle, with Eckart's tunnelling. That is in series with their meeting, as hard spheres 5 Å across, and with the products' parting, by detailed balance with such a meeting (or for a single product, with its falling apart at kT/h). They're forward rates, in the limit of high pressure, with any complex in a steady state. An error of 10 kJ/mol changes one eightfold at 300 °C. The shared entropies' error can be tenfold too, and isn't in the spread."}, "known_errors": ["Against measurements on small molecules, ωB97M-V missed three of our five marks. Its reaction enthalpies are off by 7 kJ/mol on average (8%) in 27 cases with no transition metal, which passed, and by 20 (24%) in 14 with one, which missed. Its 16 rates of abstraction are off threefold on average, which passed. Its 12 other rates are off twentyfold, and their changes between like cases by 106%, which missed. The worst are its only two of transition metals: Ti(NMe2)4 with NH3 is ten million times too slow, for no known reason, and Fe(CO)4 with H2, which changes spin, 20,000 times too fast. Its 20 activation energies are off by 7 kJ/mol (42%), which missed. In that order CCSD(T), which lacks that Ti case, is off by 6%, 16%, elevenfold, eightfold and 21%. Four more cases have no calculated rate. Nearly all the rates are of silanes and germanes, and none is of Mo, W, Ru, Rh or Ir, nor of an exchange between centres, a silylation, an addition to an oxo or a transfer of O.", "In 47 random cases with a rate, most of them small, a separate search from other random starts gave one over ten times higher in 1 (2%), by 300,000 times, and over ten times lower in 2.", "DFT refines only the potential's lowest saddle for a stage, unless that fails. ", "No site's model was checked against a measurement on a surface. So a small difference between two sites may be chance."], "molecules": {"HfCl4": {"spin": "singlet", "reacting_bonds": ["Hf–Cl 2.31 Å, order 1.17"], "charges_e": ["Hf +0.66"], "dipole_D": 0.0, "symmetry_number": 12}, "SiH3OSiOSiH3": {"spin": "singlet", "dipole_D": 1.32, "symmetry_number": 2}, "Hf(SiCl(OSiH3)2)Cl3": {"search": "This form is from a further search, which started from a minimum that was met in seeking a path to it. It's 12 kJ/mol under the first search's in ωB97M-V, from which the path was sought.", "spin": "singlet", "reacting_bonds": ["Hf–Si 2.61 Å, order 0.81", "Si–Cl 2.07 Å, order 1.12"], "charges_e": ["Hf +0.58", "Si +0.32"], "dipole_D": 3.37, "symmetry_number": 1}}, "the_parted_bond_in_the_product": "Hf–Cl 4.12 Å, order 0.04", "reaction_enthalpy_at_298_K_kJ_mol": {"ωB97M-V": -42.7, "PW6B95-D3(BJ)": -51.1, "PBE0-D3(BJ)": -60.5, "r²SCAN-D4": -57.6, "CCSD(T)": -50.0, "range": "17.8 kJ/mol, 34% of their mean size", "signs": "agree"}, "of_which_zero_point_kJ_mol": 5.5, "reaction_entropy_at_298_K_J_mol_K": -162.3, "ωB97M-V_reaction_free_energy_at_1_bar_kJ_mol": {"100 °C": 18.8, "200 °C": 36.4, "300 °C": 54.0, "400 °C": 71.5}, "paths": [{"whole_spin": "singlet", "tries": 660, "path": "The lowest found. A lower one may exist.", "stages": [{"imaginary_mode_cm-1": "58i", "enthalpy_over_the_free_reactants_at_298_K_kJ_mol": {"ωB97M-V": -45.0, "PW6B95-D3(BJ)": -50.5, "PBE0-D3(BJ)": -58.9, "r²SCAN-D4": -56.9, "CCSD(T)": -47.3, "range": "13.9 kJ/mol, 27% of their mean size", "signs": "agree"}, "of_which_zero_point_kJ_mol": 3.2, "entropy_at_298_K_J_mol_K": -162.6, "parting": ["Hf–Cl 2.43 Å, order 0.84"], "forming": ["Hf–Si 2.76 Å, order 0.61", "Si–Cl 2.72 Å, order 0.28"], "charge_on_the_first_reactants_atoms_e": -0.13, "structure_Å": "Hf 0.00 0.00 0.00; Cl -0.07 1.52 1.76; Cl -2.07 -0.89 -0.92; Cl 1.84 -1.44 0.00; Cl 0.43 1.37 -1.86; Si -0.40 -4.53 0.12; H 0.91 -4.84 0.72; H -1.22 -5.76 0.01; H -0.24 -3.90 -1.21; O -1.22 -3.49 1.13; Si -1.32 -1.91 1.49; O -2.63 -1.73 2.40; Si -3.98 -2.62 2.81; H -4.89 -1.72 3.55; H -3.56 -3.75 3.67; H -4.63 -3.12 1.58"}, {"imaginary_mode_cm-1": "39i", "enthalpy_over_the_free_reactants_at_298_K_kJ_mol": {"ωB97M-V": -30.2, "PW6B95-D3(BJ)": -38.7, "PBE0-D3(BJ)": -53.7, "r²SCAN-D4": -50.1, "CCSD(T)": -37.0, "range": "23.5 kJ/mol, 56% of their mean size", "signs": "agree"}, "of_which_zero_point_kJ_mol": 4.6, "entropy_at_298_K_J_mol_K": -164.0, "parting": ["Hf–Cl 3.47 Å, order 0.11"], "forming": ["Hf–Si 2.67 Å, order 0.90", "Si–Cl 2.10 Å, order 1.05"], "charge_on_the_first_reactants_atoms_e": 0.01, "structure_Å": "Hf 0.00 0.00 0.00; Cl 2.29 -0.14 -0.31; Cl -0.55 1.17 1.91; Cl -0.04 -3.13 -1.51; Cl -1.29 0.62 -1.82; Si -2.99 -4.37 0.93; H -2.28 -5.50 0.30; H -3.08 -4.58 2.40; H -4.35 -4.24 0.36; O -2.18 -2.96 0.63; Si -0.62 -2.56 0.42; O 0.28 -3.44 1.45; Si 1.70 -4.28 1.37; H 1.51 -5.53 0.60; H 2.10 -4.60 2.77; H 2.75 -3.44 0.73"}], "lowest_complexes_found": [{"what": "an intermediate with both the old and the new bonds", "enthalpy_over_the_free_reactants_at_298_K_kJ_mol": {"ωB97M-V": -105.5, "PW6B95-D3(BJ)": -105.6, "PBE0-D3(BJ)": -97.4, "r²SCAN-D4": -93.4, "range": "12.2 kJ/mol, 12% of their mean size", "signs": "agree"}, "entropy_at_298_K_J_mol_K": -188.8, "parting": ["Hf–Cl 2.66 Å, order 0.44"], "forming": ["Hf–Si 2.93 Å, order 0.06", "Si–Cl 2.30 Å, order 0.76"], "other_bonds_between_the_two": ["Hf–O 2.21 Å, order 0.40", "Hf–O 2.21 Å, order 0.40"], "charge_on_the_first_reactants_atoms_e": -0.07}, {"what": "the reactants' complex", "enthalpy_over_the_free_reactants_at_298_K_kJ_mol": {"ωB97M-V": -73.2, "PW6B95-D3(BJ)": -76.1, "PBE0-D3(BJ)": -69.9, "r²SCAN-D4": -64.2, "range": "11.9 kJ/mol, 17% of their mean size", "signs": "agree"}, "entropy_at_298_K_J_mol_K": -189.0, "parting": ["Hf–Cl 2.50 Å, order 0.68"], "forming": ["Hf–Si 3.41 Å, order 0.03", "Si–Cl 2.55 Å, order 0.46"], "other_bonds_between_the_two": ["Hf–O 2.19 Å, order 0.45", "Hf–H 2.27 Å, order 0.18"], "charge_on_the_first_reactants_atoms_e": -0.1}]}], "rates": {"°C": [100, 200, 300, 400], "log10_rate_constant_cm3_per_molecule_and_s": {"ωB97M-V": [-11.0, -11.9, -12.5, -12.9], "PW6B95-D3(BJ)": [-10.0, -11.0, -11.7, -12.2], "PBE0-D3(BJ)": [-9.6, -9.8, -10.5, -11.2], "r²SCAN-D4": [-9.6, -10.0, -10.7, -11.4], "CCSD(T)": [-10.2, -11.2, -11.9, -12.4], "range": [1.4, 2.1, 2.0, 1.7]}, "ωB97M-V_log10_chance_per_collision": [-1.4, -2.3, -2.9, -3.4], "ωB97M-V_limited_at_300_°C_by": "a saddle", "ωB97M-V_tunnelling_factor_at_the_highest_saddle": [1.0, 1.0, 1.0, 1.0]}, "doubts": ["Some of these results are doubtful; see the notes after them."], "notes_on_the_results": {"doubts": ["In the product the new group has bent back and binds the metal again (Hf–O 2.22 Å, order 0.40), which lowers its enthalpy and entropy. A surface may not allow that, unless it's by a neighbouring group of the site itself.", "Its highest saddle lies below the free reactants in electronic energy, where transition-state theory overstates the rate. No barrier was sought on the way into the complex before it."]}, "run_times": ["search over shapes, conformers and spins, with the learned potential OrbMol-v2, 3 runs (5 to 16 atoms): 17 to 56 s each on 4 vCPUs (AMD EPYC).", "ωB97X-D3(BJ) relaxations and vibrations, and single points in four functionals, in PySCF, 2 runs (5 to 11 atoms): 181 to 578 s each on 8 vCPUs (AMD EPYC).", "ωB97X-D3(BJ) relaxations and vibrations, and single points in four functionals, in PySCF, 3 runs (16 atoms): 2,225 to 3,263 s each on 16 vCPUs (AMD EPYC, Intel Xeon).", "search for a reaction's path, with the learned potential OrbMol-v2, 2 runs (16 atoms): 1,314 to 1,361 s each on 16 vCPUs (AMD EPYC).", "ωB97X-D3(BJ) saddle search and vibrations, and single points in four functionals, in PySCF, 2 runs (16 atoms): 1,501 to 1,895 s each on 16 vCPUs (AMD EPYC).", "ωB97X-D3(BJ) relaxation of a complex, its vibrations, and single points in four functionals, in PySCF, 2 runs (16 atoms): 2,424 to 3,106 s each on 16 vCPUs (AMD EPYC, Intel Xeon).", "CCSD(T) in a triple-zeta basis, and MP2 in that and a quadruple-zeta one, in PySCF, 3 runs (16 atoms): 10,717 to 13,506 s each on 32 vCPUs (AMD EPYC, Intel Xeon).", "CCSD(T) in a triple-zeta basis, and MP2 in that and a quadruple-zeta one, in PySCF, 2 runs (5 to 11 atoms): 256 to 314 s each on 8 vCPUs (AMD EPYC, Intel Xeon).", "search for forms with a further donor on the metal, with the learned potential OrbMol-v2 (16 atoms): 47 s on 8 vCPUs (AMD EPYC)."]}